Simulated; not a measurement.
{"series": "Pairs of an interstitial H with a defect on a site of Ge in rutile GeO2, at the charge 0", "what_changes": "the partner", "about": "These values are gathered from the members' own records, and the series may have further members that aren't given here. A pair of members is compared in the methods that have both. The methods disagree on it if two put it in opposite orders, each by more than any stated margin, and it's otherwise too close to tell if one is within that margin. Signs are counted likewise. A percentage is null where the mean size is within the margin. Agreement between methods doesn't show that they're right.", "quantities": [{"quantity": "the relaxation volume, in Å³", "methods_and_checks": ["Plane-wave PAW DFT, from supercells' stresses, with each method on its own lattice. Against measurements, and as a share of their mean size, HSE06 missed the volumes of 12 dopants in Si, Ge, GaAs and diamond by 20% on average, the pressure shifts of 16 levels in Si, Ge, GaAs and InP by 19%, and the traceless dipoles of 6 defects in Si and diamond by 26%, with every clear sign right. Most of those levels' shifts are largely the band's own. No other host was checked, and so no oxide or nitride."], "members": [{"member": "Al on a site of Ge", "HSE06": 2.1, "DD-r²SCAN": 2.1, "r²SCAN": 2.0}, {"member": "As on a site of Ge", "HSE06": 12.8, "DD-r²SCAN": 12.4, "r²SCAN": 13.0}, {"member": "Ga on a site of Ge", "HSE06": 5.3, "DD-r²SCAN": 5.0, "r²SCAN": 5.1}], "agreement": {"margin": 0.7, "all methods": {"on_each_member's_sign": {"agree": 3, "disagree": 0}, "on_each_pair's_order": {"agree": 3, "disagree": 0}}, "DD-r²SCAN against HSE06": {"on_each_member's_sign": {"agree": 3, "disagree": 0}, "on_each_pair's_order": {"agree": 3, "disagree": 0}, "mean_difference": -0.233, "mean_absolute_difference_as_percent_of_the_mean_size": 3.5, "mean_absolute_difference_in_changes_between_members_as_percent_of_their_mean_size": 3.7}, "r²SCAN against HSE06": {"on_each_member's_sign": {"agree": 3, "disagree": 0}, "on_each_pair's_order": {"agree": 3, "disagree": 0}, "mean_difference": -0.0333, "mean_absolute_difference_as_percent_of_the_mean_size": 2.5, "mean_absolute_difference_in_changes_between_members_as_percent_of_their_mean_size": 3.7}}}]}